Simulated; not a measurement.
{"material": "Im-3m V(110) on F-43m LiAlGe(110)", "family": "metals on semiconductors and insulators", "design": {"substrate": "LiAlGe", "film": "V", "fit": 1}, "method": "One abrupt interface between two stoichiometric slabs in vacuum, at 0 K, with the film strained to the substrate. Indices are on the axes of each space group's standard setting. Each crystal was relaxed beforehand in r²SCAN+rVV10 in VASP. The learned potential PET-MAD ranked its faces and endings, and with D3 chose the arrangement, and but for magnetic metals and some other magnets set the film's thinning and inner displacements and each slab's far face, which DFT holds as they are. r²SCAN+rVV10 in our DFT code (PAW, 480 eV, dipole correction) relaxed up to 6 Å on each side of the interface, and the same atoms of each slab alone, for up to three pairs of endings. The values are those of the pair with the highest work of separation less the cost of its two cuts, which is the potential's less what the bare slabs gain in DFT. Band edges are those of the unstrained bulk crystals in HSE06, plus any spin–orbit shift from r²SCAN in VASP, lined up by the atoms' potentials in each slab's middle, and followed to the interface along any field there.", "check_against_measurements": {"summary": "The barriers were compared with published measurements on 249 pairs, whatever face was measured and with a pair's two barriers related by its measured gap, and were 0.45 eV off for electrons and 0.53 for holes (root mean square), with the largest misses on wide gaps. Their differences between two substrates under one metal beat predicting none, though for electrons only narrowly without the gaps of over 5 eV, but those between two metals on one substrate didn't: they were 0.44 eV off against 0.38, though 70% of those measured at 0.2 eV or more had the right sign. The works were compared with those of 62 pairs, mostly from liquid drops on ceramics or glass and then raised by 28% (the median by which the solid metals' calculated surface energies exceed their liquids' measured surface tensions), and were 0.76 J/m² too high on average, most of all on nitrides, SiC and diamond, and their differences were worse than predicting none (1.04 against 0.54 J/m²). The dipole is unchecked. Where two metals' barriers were calculated to differ by 0.65 eV or more, the measured difference was typically a third of that, so a ranking of metals is the calculation's, and may not hold in real contacts. The 25 electron barriers that were calculated at 0.6 eV or less, with 1.5 eV or more for holes, were 0.5 eV too low on average. About a fifth of the library was added after this comparison: most of its magnets, ordered alloys and semimetals, every crystal of over 24 atoms, and those with Pr, Nd or a noble gas. Eleven electron barriers with those metals, seven of them Cr's, were then 0.77 eV off, or 0.43 without Cr on BN, which was 2.2 eV too low. Three more were stopped unfinished.", "properties": {"electron barrier": {"bar": "missed, with an error in a change of substrate of 0.63 eV, against a bar of 0.40 and 1.31 for predicting no change", "least_change_taken_as_resolved": "0.65 eV"}, "hole barrier": {"bar": "missed, with an error in a change of substrate of 0.80 eV, against a bar of 0.40 and 1.71 for predicting no change", "least_change_taken_as_resolved": "0.8 eV"}}, "failed": {"a barrier's change between two metals on one substrate": "an error of 0.44 eV, against a bar of 0.40 and 0.38 for predicting no change", "work of separation": "an error in a change of 1.04 J/m², against a bar of 0.45 and 0.54 for predicting no change"}}, "known_limit": "Against measurements of liquid metals on crystals with a gap, this method's works of separation did worse than predicting no change. They are those of ideal, clean faces, and can be many times the measured ones, above all on diamond, SiC and nitrides. Our DFT code often warns that a k-mesh, which is shifted off Γ, lacks the crystal's symmetry. For 107 bulk crystals with that warning, the HSE06 gaps were within 0.1 eV of VASP's. Its effect on the slabs is untested.", "warnings": ["V is taken to have no magnetic order, and so has no spin here, whether or not r²SCAN would give it a moment.", "Nothing tests how far the two crystals would react in time, or whether this interface could be grown. Other faces, endings or oxygen contents can give very different values."], "substrate": {"formula": "LiAlGe", "space_group": "F-43m", "lattice_lengths_A": [5.951, 5.951, 5.951], "face": "(110)", "cells_in_the_ending": 1, "outer_planes_before_relaxing": "LiAlGe, LiAlGe at 2.1 Å", "on_the_relaxed_bare_face": "each element's outermost atom lies at a depth of 0.0 Å for Li, 0.2 Å for Ge and 0.8 Å for Al", "hse06_gap_eV": 0.32, "r2scan_rvv10_gap_without_spin_orbit_coupling_eV": 0.25, "spin_orbit_coupling_included": true, "bare_ionisation_energy_eV": 3.9, "bare_electron_affinity_eV": 3.57}, "film": {"formula": "V", "space_group": "Im-3m", "lattice_lengths_A": [2.979, 2.979, 2.979], "face": "(110)", "cells_in_the_ending": 1, "outer_planes_before_relaxing": "V, V at 2.1 Å", "note": "The lattice lengths are the unstrained crystal's, and the bare levels the strained film's.", "bare_work_function_eV": 4.97}, "fit": "4 cells of V(110) on 1 of LiAlGe(110), with [1-10] along [1-10], in 25.0 Å² and 57 atoms; the film is strained by −0.1% and −0.1% in the plane and +0.2% along its normal", "values": {"electron_barrier_eV": 0.06, "hole_barrier_eV": 0.27, "work_of_separation_J_per_m2": 3.31, "shortest_distance_across_A": 2.55, "interface_dipole_eV": 1.35}, "standard_errors": {}, "definitions": {"electron_barrier_eV": "The substrate's conduction edge less the Fermi level.", "hole_barrier_eV": "The Fermi level less the substrate's valence edge.", "work_of_separation_J_per_m2": "The energy to part the interface into two relaxed slabs, with the film still strained.", "shortest_distance_across_A": "The shortest distance between an atom of the substrate and one of the film.", "interface_dipole_eV": "How far joining raises the film's levels against the substrate's, from where a common vacuum level puts them."}, "search": ["the learned potential PET-MAD, with D3's dispersion, relaxed 32 placings, and has a work of separation of 3.47 J/m² for this one", "LiAlGe ends, before relaxing and in one cell of its face, in LiAlGe, LiAlGe at 2.1 Å"], "other_endings": [], "bonding": "shortest distance across 2.55 Å (V–Ge, the film's atom first); contacts within 1.17 times their covalent radii and 0.7 Å of both atoms' shortest: V–Ge 16.0 per nm² at 2.55–2.89 Å, V–Al 16.0 per nm² at 2.62–2.93 Å, V–Li 16.0 per nm² at 2.67–3.10 Å", "structure": {"cell_A": [[4.208, 0.0, 0.0], [0.0, 5.951, 0.0], [0.0, 0.0, 48.0]], "symbols": "Li Al Ge Li Al Ge Li Al Ge Li Al Ge Li Al Ge Li Al Ge Li Al Ge Li Al Ge Li Al Ge Li Al Ge Li Al Ge V V V V V V V V V V V V V V V V V V V V V V V V", "substrate_atoms": 33, "positions_from_the_learned_potential_A": [[4.21, 5.79, 7.06], [4.21, 2.59, 7.84], [2.1, 1.44, 7.28], [2.1, 3.01, 9.53], [2.1, 0.06, 9.43], [0.0, 4.51, 9.47], [0.0, 5.95, 11.6], [0.0, 2.97, 11.59], [2.1, 1.48, 11.61], [2.1, 2.98, 13.7], [2.1, 0.0, 13.7], [0.0, 4.46, 13.7], [0.0, 5.95, 15.8], [0.0, 2.98, 15.8], [2.1, 1.49, 15.8], [2.1, 2.98, 17.9], [2.1, 0.0, 17.9], [0.0, 4.46, 17.9], [0.0, 0.0, 20.01], [0.0, 2.98, 20.01], [2.1, 1.49, 20.01], [2.1, 2.98, 22.11], [2.1, 5.95, 22.11], [0.0, 4.46, 22.11], [4.21, 0.02, 24.19], [4.21, 2.97, 24.2], [2.1, 1.49, 24.21], [2.1, 2.92, 26.39], [2.1, 5.95, 26.31], [4.21, 4.45, 26.26], [4.21, 5.85, 28.32], [4.21, 3.15, 28.49], [2.1, 1.41, 28.51], [2.11, 4.43, 40.94], [2.1, 2.94, 38.97], [2.1, 4.44, 36.83], [2.1, 2.94, 34.74], [2.1, 4.43, 32.66], [2.1, 3.04, 30.47], [0.0, 5.92, 40.94], [4.21, 4.43, 38.97], [4.2, 5.92, 36.83], [4.2, 4.44, 34.75], [4.21, 0.01, 32.64], [4.2, 4.47, 30.74], [2.11, 1.45, 40.94], [2.1, 5.92, 38.97], [2.1, 1.46, 36.83], [2.1, 5.94, 34.75], [2.1, 1.47, 32.58], [2.1, 5.85, 30.53], [0.0, 2.94, 40.94], [4.21, 1.46, 38.97], [4.2, 2.95, 36.83], [4.2, 1.47, 34.72], [4.2, 2.93, 32.61], [4.2, 1.45, 30.49]], "relaxed_positions_A": [[4.21, 5.79, 7.06], [4.21, 2.59, 7.84], [2.1, 1.44, 7.28], [2.1, 3.01, 9.53], [2.1, 0.06, 9.43], [0.0, 4.51, 9.47], [0.0, 5.95, 11.6], [0.0, 2.97, 11.59], [2.1, 1.48, 11.61], [2.1, 2.98, 13.7], [2.1, 0.0, 13.7], [0.0, 4.46, 13.7], [0.0, 5.95, 15.8], [0.0, 2.98, 15.8], [2.1, 1.49, 15.8], [2.1, 2.98, 17.9], [2.1, 0.0, 17.9], [0.0, 4.46, 17.9], [0.0, 0.0, 20.01], [0.0, 2.98, 20.01], [2.1, 1.49, 20.01], [2.1, 2.98, 22.11], [2.1, 5.95, 22.11], [0.0, 4.46, 22.11], [4.21, 0.0, 24.2], [4.21, 2.97, 24.2], [2.1, 1.49, 24.23], [2.1, 2.93, 26.39], [2.1, 5.94, 26.33], [4.21, 4.45, 26.28], [4.21, 5.87, 28.31], [4.21, 3.17, 28.5], [2.1, 1.42, 28.54], [2.11, 4.43, 40.93], [2.1, 2.95, 38.96], [2.1, 4.44, 36.82], [2.1, 2.95, 34.75], [2.1, 4.44, 32.7], [2.1, 3.04, 30.53], [0.0, 5.92, 40.93], [4.21, 4.44, 38.96], [4.2, 5.93, 36.82], [4.2, 4.44, 34.74], [4.2, 0.02, 32.69], [4.2, 4.47, 30.77], [2.11, 1.46, 40.93], [2.1, 5.92, 38.96], [2.1, 1.47, 36.82], [2.1, 5.94, 34.75], [2.1, 1.47, 32.63], [2.1, 5.86, 30.6], [0.0, 2.95, 40.93], [4.21, 1.46, 38.96], [4.2, 2.95, 36.82], [4.2, 1.47, 34.73], [4.2, 2.94, 32.66], [4.2, 1.43, 30.52]], "largest_force_eV_per_A": 0.038}, "run_times": ["structure search with the learned potential PET-MAD and D3 (57 atoms): 62 s on 16 vCPUs (AMD EPYC).", "r²SCAN+rVV10 potentials and edges of a bulk crystal in our DFT code (3 atoms): 5 s on 16 vCPUs (AMD EPYC).", "HSE06 band edges of a bulk crystal in our DFT code (3 atoms): 5 s on 16 vCPUs (AMD EPYC).", "r²SCAN+rVV10 relaxation of a slab in our DFT code, 3 runs (24 to 57 atoms): 49 to 122 s each on 16 vCPUs (AMD EPYC, Intel Xeon).", "r²SCAN+rVV10 single point of a slab in our DFT code, 3 runs (24 to 57 atoms): 34 to 115 s each on 16 vCPUs (Intel Xeon)."]}